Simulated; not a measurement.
{"series": "Interstitials diffusing along the coincidence interface of NiAl(110) with O-terminated α-quartz SiO2(0001)", "what_changes": "the moving element", "about": "These values are gathered from the members' own records, and the series may have further members that aren't given here. A pair of members is compared in the methods that have both. The methods disagree on it if two put it in opposite orders, each by more than any stated margin, and it's otherwise too close to tell if one is within that margin. Signs are counted likewise. A percentage is null where the mean size is within the margin. Agreement between methods doesn't show that they're right.", "quantities": [{"quantity": "migration barrier in the easiest direction, in eV", "methods_and_checks": ["r²SCAN forms and saddles in the DFT code, from a learned potential's search, with the other methods as single points on those structures, scaled to their own lattices. They're at 0 K, with one defect in a small periodic cell. Each migration barrier counts from the lowest state in its own cell, so an interface that binds the mover can have a higher one than the crystal and still carry more. A migration barrier leaves out the cost of forming the defect. Antisites weren't sought beside a guest, while one of the host's own defects stands for any small group that was found with that atom less or more. Guests weren't tried inside the liner or cap. This sort missed its lab check, of activation energies along wires' interfaces. Differences between liners or caps were off by 0.39 eV, or 128% of their measured size. Real liners and caps are often amorphous, and ours are crystals. The clean interface already has Ni on sites of the crystal's Al (1.3 to 1.6 Å from the plane). Sites here are named by their atoms in the clean cell. So a guest or vacancy in such an atom's place is really on the other sublattice, and its binding includes that antisite's removal, while the other element in its place restores the crystal's order."], "members": [{"member": "H as an interstitial", "note": "For H as an interstitial, at the interface: its lowest form also has Al of the clean cell over 0.7 Å from any site, as when the guest pushes an atom aside or takes its place, or the other material flexes. The relaxed hops of its routes don't pass that form, so its barriers assume equilibrium between the forms, and leaving it may take more.", "r²SCAN": 0.8, "PBEsol": 0.88, "RPBE": 0.72}, {"member": "B as an interstitial", "note": "For B as an interstitial, at the interface: its route along [001] passes a form with an atom on another element's site, and such routes weren't sought systematically. For B as an interstitial, at the interface: its lowest form also has Al and O of the clean cell over 0.7 Å from any site, as when the guest pushes an atom aside or takes its place, or the other material flexes. The relaxed hops of its routes don't pass that form, so its barriers assume equilibrium between the forms, and leaving it may take more.", "r²SCAN": 1.75, "PBEsol": 1.77, "RPBE": 1.74}, {"member": "C as an interstitial", "note": "For C as an interstitial, at the interface: its lowest form also has Al of the clean cell over 0.7 Å from any site, as when the guest pushes an atom aside or takes its place, or the other material flexes.", "r²SCAN": 1.51, "PBEsol": 1.33, "RPBE": 1.52}, {"member": "N as an interstitial", "note": "For N as an interstitial, at the interface: its lowest form also has Al, O and Si of the clean cell over 0.7 Å from any site, as when the guest pushes an atom aside or takes its place, or the other material flexes. The relaxed hops of its routes don't pass that form, so its barriers assume equilibrium between the forms, and leaving it may take more.", "r²SCAN": 1.82, "PBEsol": 2.0, "RPBE": 1.73}, {"member": "O as an interstitial", "note": "For O as an interstitial, at the interface: its lowest form also has Al of the clean cell over 0.7 Å from any site, as when the guest pushes an atom aside or takes its place, or the other material flexes. The relaxed hops of its routes don't pass that form, so its barriers assume equilibrium between the forms, and leaving it may take more.", "r²SCAN": 2.03, "PBEsol": 1.87, "RPBE": 2.03}, {"member": "F as an interstitial", "note": "For F as an interstitial, at the interface: its lowest form also has Al and O of the clean cell over 0.7 Å from any site, as when the guest pushes an atom aside or takes its place, or the other material flexes. The relaxed hops of its routes don't pass that form, so its barriers assume equilibrium between the forms, and leaving it may take more.", "r²SCAN": 1.09, "PBEsol": 1.01, "RPBE": 1.07}, {"member": "the Al interstitial", "note": "In the perfect crystal its lowest form is Al on Ni and what that has displaced, which in r²SCAN is 0.22 eV under the lowest listed one with no antisite.", "r²SCAN": 1.6, "PBEsol": 1.49, "RPBE": 1.71}, {"member": "the Ni interstitial", "note": "For the Ni interstitial, at the interface: the host can rebuild around it into a structure that is 0.36 eV lower in r²SCAN, at the relaxations' settings. That was set aside, so its forms here are only metastable, and a route through rebuilt ones might have a lower top.", "r²SCAN": 1.78, "PBEsol": 2.07, "RPBE": 1.81}], "agreement": {"margin": 0.05, "all methods": {"on_each_member's_sign": {"agree": 8, "disagree": 0}, "on_each_pair's_order": {"agree": 21, "disagree": 2, "too_close_to_tell": 5}}, "PBEsol against r²SCAN": {"on_each_member's_sign": {"agree": 8, "disagree": 0}, "on_each_pair's_order": {"agree": 24, "disagree": 2, "too_close_to_tell": 2}, "mean_difference": 0.005, "mean_absolute_difference_as_percent_of_the_mean_size": 8.9, "mean_absolute_difference_in_changes_between_members_as_percent_of_their_mean_size": 42.8}, "RPBE against r²SCAN": {"on_each_member's_sign": {"agree": 8, "disagree": 0}, "on_each_pair's_order": {"agree": 23, "disagree": 0, "too_close_to_tell": 5}, "mean_difference": -0.00625, "mean_absolute_difference_as_percent_of_the_mean_size": 2.8, "mean_absolute_difference_in_changes_between_members_as_percent_of_their_mean_size": 15.5}}}, {"quantity": "segregation energy of the lowest state, in eV (negative where it's bound)", "methods_and_checks": ["r²SCAN forms and saddles in the DFT code, from a learned potential's search, with the other methods as single points on those structures, scaled to their own lattices. They're at 0 K, with one defect in a small periodic cell. Each migration barrier counts from the lowest state in its own cell, so an interface that binds the mover can have a higher one than the crystal and still carry more. A migration barrier leaves out the cost of forming the defect. Antisites weren't sought beside a guest, while one of the host's own defects stands for any small group that was found with that atom less or more. Guests weren't tried inside the liner or cap. This sort missed its lab check, of activation energies along wires' interfaces. Differences between liners or caps were off by 0.39 eV, or 128% of their measured size. Real liners and caps are often amorphous, and ours are crystals. The clean interface already has Ni on sites of the crystal's Al (1.3 to 1.6 Å from the plane). Sites here are named by their atoms in the clean cell. So a guest or vacancy in such an atom's place is really on the other sublattice, and its binding includes that antisite's removal, while the other element in its place restores the crystal's order."], "members": [{"member": "H as an interstitial", "note": "For H as an interstitial, at the interface: its lowest form also has Al of the clean cell over 0.7 Å from any site, as when the guest pushes an atom aside or takes its place, or the other material flexes. The relaxed hops of its routes don't pass that form, so its barriers assume equilibrium between the forms, and leaving it may take more.", "r²SCAN": -1.53, "PBEsol": -1.38, "RPBE": -1.36}, {"member": "B as an interstitial", "note": "For B as an interstitial, at the interface: its route along [001] passes a form with an atom on another element's site, and such routes weren't sought systematically. For B as an interstitial, at the interface: its lowest form also has Al and O of the clean cell over 0.7 Å from any site, as when the guest pushes an atom aside or takes its place, or the other material flexes. The relaxed hops of its routes don't pass that form, so its barriers assume equilibrium between the forms, and leaving it may take more.", "r²SCAN": -3.45, "PBEsol": -3.22, "RPBE": -3.19}, {"member": "C as an interstitial", "note": "For C as an interstitial, at the interface: its lowest form also has Al of the clean cell over 0.7 Å from any site, as when the guest pushes an atom aside or takes its place, or the other material flexes.", "r²SCAN": -2.45, "PBEsol": -2.1, "RPBE": -2.32}, {"member": "N as an interstitial", "note": "For N as an interstitial, at the interface: its lowest form also has Al, O and Si of the clean cell over 0.7 Å from any site, as when the guest pushes an atom aside or takes its place, or the other material flexes. The relaxed hops of its routes don't pass that form, so its barriers assume equilibrium between the forms, and leaving it may take more.", "r²SCAN": -2.63, "PBEsol": -2.57, "RPBE": -2.42}, {"member": "O as an interstitial", "note": "For O as an interstitial, at the interface: its lowest form also has Al of the clean cell over 0.7 Å from any site, as when the guest pushes an atom aside or takes its place, or the other material flexes. The relaxed hops of its routes don't pass that form, so its barriers assume equilibrium between the forms, and leaving it may take more.", "r²SCAN": -3.38, "PBEsol": -2.94, "RPBE": -3.08}, {"member": "F as an interstitial", "note": "For F as an interstitial, at the interface: its lowest form also has Al and O of the clean cell over 0.7 Å from any site, as when the guest pushes an atom aside or takes its place, or the other material flexes. The relaxed hops of its routes don't pass that form, so its barriers assume equilibrium between the forms, and leaving it may take more.", "r²SCAN": -4.24, "PBEsol": -3.95, "RPBE": -3.92}, {"member": "the Al interstitial", "note": "In the perfect crystal its lowest form is Al on Ni and what that has displaced, which in r²SCAN is 0.22 eV under the lowest listed one with no antisite. For the Al interstitial, in the perfect crystal: its lowest form has an atom on another element's site, and might come apart.", "r²SCAN": -6.37, "PBEsol": -6.08, "RPBE": -5.78}, {"member": "the Ni interstitial", "note": "For the Ni interstitial, at the interface: the host can rebuild around it into a structure that is 0.36 eV lower in r²SCAN, at the relaxations' settings. That was set aside, so its forms here are only metastable, and a route through rebuilt ones might have a lower top.", "r²SCAN": -3.82, "PBEsol": -3.58, "RPBE": -3.44}], "agreement": {"margin": 0.05, "all methods": {"on_each_member's_sign": {"agree": 8, "disagree": 0}, "on_each_pair's_order": {"agree": 28, "disagree": 0}}, "PBEsol against r²SCAN": {"on_each_member's_sign": {"agree": 8, "disagree": 0}, "on_each_pair's_order": {"agree": 28, "disagree": 0}, "mean_difference": 0.256, "mean_absolute_difference_as_percent_of_the_mean_size": 7.4, "mean_absolute_difference_in_changes_between_members_as_percent_of_their_mean_size": 8.4}, "RPBE against r²SCAN": {"on_each_member's_sign": {"agree": 8, "disagree": 0}, "on_each_pair's_order": {"agree": 28, "disagree": 0}, "mean_difference": 0.295, "mean_absolute_difference_as_percent_of_the_mean_size": 8.5, "mean_absolute_difference_in_changes_between_members_as_percent_of_their_mean_size": 10.0}}}, {"quantity": "migration barrier in the easiest direction less the perfect crystal's, in eV", "methods_and_checks": ["r²SCAN forms and saddles in the DFT code, from a learned potential's search, with the other methods as single points on those structures, scaled to their own lattices. They're at 0 K, with one defect in a small periodic cell. Each migration barrier counts from the lowest state in its own cell, so an interface that binds the mover can have a higher one than the crystal and still carry more. A migration barrier leaves out the cost of forming the defect. Antisites weren't sought beside a guest, while one of the host's own defects stands for any small group that was found with that atom less or more. Guests weren't tried inside the liner or cap. This sort missed its lab check, of activation energies along wires' interfaces. Differences between liners or caps were off by 0.39 eV, or 128% of their measured size. Real liners and caps are often amorphous, and ours are crystals. The clean interface already has Ni on sites of the crystal's Al (1.3 to 1.6 Å from the plane). Sites here are named by their atoms in the clean cell. So a guest or vacancy in such an atom's place is really on the other sublattice, and its binding includes that antisite's removal, while the other element in its place restores the crystal's order."], "members": [{"member": "H as an interstitial", "note": "For H as an interstitial, at the interface: its lowest form also has Al of the clean cell over 0.7 Å from any site, as when the guest pushes an atom aside or takes its place, or the other material flexes. The relaxed hops of its routes don't pass that form, so its barriers assume equilibrium between the forms, and leaving it may take more.", "r²SCAN": 0.25, "PBEsol": 0.32, "RPBE": 0.23}, {"member": "B as an interstitial", "note": "For B as an interstitial, at the interface: its route along [001] passes a form with an atom on another element's site, and such routes weren't sought systematically. For B as an interstitial, at the interface: its lowest form also has Al and O of the clean cell over 0.7 Å from any site, as when the guest pushes an atom aside or takes its place, or the other material flexes. The relaxed hops of its routes don't pass that form, so its barriers assume equilibrium between the forms, and leaving it may take more.", "r²SCAN": 1.49, "PBEsol": 1.61, "RPBE": 1.57}, {"member": "C as an interstitial", "note": "For C as an interstitial, at the interface: its lowest form also has Al of the clean cell over 0.7 Å from any site, as when the guest pushes an atom aside or takes its place, or the other material flexes.", "r²SCAN": 1.08, "PBEsol": 0.91, "RPBE": 1.11}, {"member": "N as an interstitial", "note": "For N as an interstitial, at the interface: its lowest form also has Al, O and Si of the clean cell over 0.7 Å from any site, as when the guest pushes an atom aside or takes its place, or the other material flexes. The relaxed hops of its routes don't pass that form, so its barriers assume equilibrium between the forms, and leaving it may take more.", "r²SCAN": 1.28, "PBEsol": 1.49, "RPBE": 1.32}, {"member": "O as an interstitial", "note": "For O as an interstitial, at the interface: its lowest form also has Al of the clean cell over 0.7 Å from any site, as when the guest pushes an atom aside or takes its place, or the other material flexes. The relaxed hops of its routes don't pass that form, so its barriers assume equilibrium between the forms, and leaving it may take more.", "r²SCAN": 1.97, "PBEsol": 1.71, "RPBE": 1.94}, {"member": "F as an interstitial", "note": "For F as an interstitial, at the interface: its lowest form also has Al and O of the clean cell over 0.7 Å from any site, as when the guest pushes an atom aside or takes its place, or the other material flexes. The relaxed hops of its routes don't pass that form, so its barriers assume equilibrium between the forms, and leaving it may take more.", "r²SCAN": 0.75, "PBEsol": 0.77, "RPBE": 0.77}, {"member": "the Al interstitial", "note": "In the perfect crystal its lowest form is Al on Ni and what that has displaced, which in r²SCAN is 0.22 eV under the lowest listed one with no antisite. For the Al interstitial, in the perfect crystal: its lowest form has an atom on another element's site, and might come apart.", "r²SCAN": 1.23, "PBEsol": 1.16, "RPBE": 1.42}, {"member": "the Ni interstitial", "note": "For the Ni interstitial, at the interface: the host can rebuild around it into a structure that is 0.36 eV lower in r²SCAN, at the relaxations' settings. That was set aside, so its forms here are only metastable, and a route through rebuilt ones might have a lower top.", "r²SCAN": 1.56, "PBEsol": 1.88, "RPBE": 1.63}], "agreement": {"margin": 0.05, "all methods": {"on_each_member's_sign": {"agree": 8, "disagree": 0}, "on_each_pair's_order": {"agree": 26, "disagree": 2}}, "PBEsol against r²SCAN": {"on_each_member's_sign": {"agree": 8, "disagree": 0}, "on_each_pair's_order": {"agree": 26, "disagree": 1, "too_close_to_tell": 1}, "mean_difference": 0.03, "mean_absolute_difference_as_percent_of_the_mean_size": 12.9, "mean_absolute_difference_in_changes_between_members_as_percent_of_their_mean_size": 37.9}, "RPBE against r²SCAN": {"on_each_member's_sign": {"agree": 8, "disagree": 0}, "on_each_pair's_order": {"agree": 27, "disagree": 0, "too_close_to_tell": 1}, "mean_difference": 0.0475, "mean_absolute_difference_as_percent_of_the_mean_size": 5.0, "mean_absolute_difference_in_changes_between_members_as_percent_of_their_mean_size": 12.7}}}, {"quantity": "activation energy of that mover's dilute flux in the easiest direction less the perfect crystal's, in eV (with the segregation energy counted)", "methods_and_checks": ["r²SCAN forms and saddles in the DFT code, from a learned potential's search, with the other methods as single points on those structures, scaled to their own lattices. They're at 0 K, with one defect in a small periodic cell. Each migration barrier counts from the lowest state in its own cell, so an interface that binds the mover can have a higher one than the crystal and still carry more. A migration barrier leaves out the cost of forming the defect. Antisites weren't sought beside a guest, while one of the host's own defects stands for any small group that was found with that atom less or more. Guests weren't tried inside the liner or cap. This sort missed its lab check, of activation energies along wires' interfaces. Differences between liners or caps were off by 0.39 eV, or 128% of their measured size. Real liners and caps are often amorphous, and ours are crystals. The clean interface already has Ni on sites of the crystal's Al (1.3 to 1.6 Å from the plane). Sites here are named by their atoms in the clean cell. So a guest or vacancy in such an atom's place is really on the other sublattice, and its binding includes that antisite's removal, while the other element in its place restores the crystal's order."], "members": [{"member": "H as an interstitial", "note": "For H as an interstitial, at the interface: its lowest form also has Al of the clean cell over 0.7 Å from any site, as when the guest pushes an atom aside or takes its place, or the other material flexes. The relaxed hops of its routes don't pass that form, so its barriers assume equilibrium between the forms, and leaving it may take more.", "r²SCAN": -1.28, "PBEsol": -1.07, "RPBE": -1.13}, {"member": "B as an interstitial", "note": "For B as an interstitial, at the interface: its route along [001] passes a form with an atom on another element's site, and such routes weren't sought systematically. For B as an interstitial, at the interface: its lowest form also has Al and O of the clean cell over 0.7 Å from any site, as when the guest pushes an atom aside or takes its place, or the other material flexes. The relaxed hops of its routes don't pass that form, so its barriers assume equilibrium between the forms, and leaving it may take more.", "r²SCAN": -1.96, "PBEsol": -1.61, "RPBE": -1.61}, {"member": "C as an interstitial", "note": "For C as an interstitial, at the interface: its lowest form also has Al of the clean cell over 0.7 Å from any site, as when the guest pushes an atom aside or takes its place, or the other material flexes.", "r²SCAN": -1.37, "PBEsol": -1.19, "RPBE": -1.22}, {"member": "N as an interstitial", "note": "For N as an interstitial, at the interface: its lowest form also has Al, O and Si of the clean cell over 0.7 Å from any site, as when the guest pushes an atom aside or takes its place, or the other material flexes. The relaxed hops of its routes don't pass that form, so its barriers assume equilibrium between the forms, and leaving it may take more.", "r²SCAN": -1.35, "PBEsol": -1.08, "RPBE": -1.1}, {"member": "O as an interstitial", "note": "For O as an interstitial, at the interface: its lowest form also has Al of the clean cell over 0.7 Å from any site, as when the guest pushes an atom aside or takes its place, or the other material flexes. The relaxed hops of its routes don't pass that form, so its barriers assume equilibrium between the forms, and leaving it may take more.", "r²SCAN": -1.41, "PBEsol": -1.23, "RPBE": -1.13}, {"member": "F as an interstitial", "note": "For F as an interstitial, at the interface: its lowest form also has Al and O of the clean cell over 0.7 Å from any site, as when the guest pushes an atom aside or takes its place, or the other material flexes. The relaxed hops of its routes don't pass that form, so its barriers assume equilibrium between the forms, and leaving it may take more.", "r²SCAN": -3.49, "PBEsol": -3.18, "RPBE": -3.15}, {"member": "the Al interstitial", "note": "In the perfect crystal its lowest form is Al on Ni and what that has displaced, which in r²SCAN is 0.22 eV under the lowest listed one with no antisite. For the Al interstitial, in the perfect crystal: its lowest form has an atom on another element's site, and might come apart.", "r²SCAN": -5.15, "PBEsol": -4.92, "RPBE": -4.36}, {"member": "the Ni interstitial", "note": "For the Ni interstitial, at the interface: the host can rebuild around it into a structure that is 0.36 eV lower in r²SCAN, at the relaxations' settings. That was set aside, so its forms here are only metastable, and a route through rebuilt ones might have a lower top.", "r²SCAN": -2.26, "PBEsol": -1.71, "RPBE": -1.81}], "agreement": {"margin": 0.05, "all methods": {"on_each_member's_sign": {"agree": 8, "disagree": 0}, "on_each_pair's_order": {"agree": 23, "disagree": 0, "too_close_to_tell": 5}}, "PBEsol against r²SCAN": {"on_each_member's_sign": {"agree": 8, "disagree": 0}, "on_each_pair's_order": {"agree": 25, "disagree": 0, "too_close_to_tell": 3}, "mean_difference": 0.285, "mean_absolute_difference_as_percent_of_the_mean_size": 12.5, "mean_absolute_difference_in_changes_between_members_as_percent_of_their_mean_size": 9.2}, "RPBE against r²SCAN": {"on_each_member's_sign": {"agree": 8, "disagree": 0}, "on_each_pair's_order": {"agree": 23, "disagree": 0, "too_close_to_tell": 5}, "mean_difference": 0.345, "mean_absolute_difference_as_percent_of_the_mean_size": 15.1, "mean_absolute_difference_in_changes_between_members_as_percent_of_their_mean_size": 15.5}}}]}